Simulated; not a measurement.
{"property": "nucleation of a metal on a surface: a small cluster, flat against heaped", "metal": "Re", "atoms": 5, "substrate": "bare RuAl(110)", "series": ["Re clusters on bare RuAl(110), by the number of atoms", "Clusters of 5 atoms on bare RuAl(110), by the metal", "Clusters of 5 Re atoms, by the substrate"], "slab": "The slab was cut from the bulk crystal, with 4 atomic layers. The lowest 2 are held at the bulk's places. Its cell has 64 atoms. In r²SCAN+rVV10 this slab is slightly lower with weak magnetic moments, which may be an artefact of the functional.", "method": "Plane-wave PAW DFT, with a dipole correction, a 3×3 k-mesh and 0.15 eV of Gaussian smearing, from which the energies are extrapolated to none. PBEsol (cutoff 420 eV) chose the structures. r²SCAN+rVV10 (450 eV) and RPBE (420 eV) relaxed those again wherever they give a value, with no wider search. All are on r²SCAN+rVV10's lattice. In the DFT code each final energy had a search for lower electronic states with collinear spins, which doesn't try every magnetic order. There is no spin–orbit, zero-point or thermal term, and no vibrations were calculated. The free atom is in each method's lowest state, which needn't be the real atom's.", "search": "The learned potentials PET-MAD-S v1.6.0 and PET-OMat-S v1.0.0 (with D3) and a third one relaxed 550 random, grown and altered starts, and any that split or came within 4.3 Å of its periodic image was dropped. PBEsol at 420 eV on a 2×2 k-mesh shifted off Γ began to relax 22 of their low structures, and went on with 5, of which 2 had the full settings. A potential also chose some of the relaxations' steps, but every structure here ends on DFT's own forces (at most 0.06 eV/Å, or 0.08 in the other relaxed methods).", "definitions": "A cluster is heaped if an atom sits on top of others, or stands over 1.2 Å above one and clearly further from the slab, so an upright one counts. Any other is called flat, and can be tilted, puckered or even three-dimensional. Either may be a saddle. One under which a bond of the slab has parted counts apart, as reacted. Reactions, alloying and defects weren't searched for. But for their difference, the energies are of the lower of flat and heaped, and a positive binding is a gain.", "known_errors": "This method missed our own marks against measurements. In r²SCAN+rVV10, dimers' binding on metals had a median error of 47% (0.09 eV; always guessing the measured median gives 34%), too strong in 6 of 14, with the right sign in 10 of 11 changes over 0.1 eV. Lone atoms' binding, nearly all on metals, had a median error of 26% (0.53 eV; always guessing the measured median gives 15%), too strong in 21 of 26, with the right sign in 48 of 62 changes over 0.1 eV. Whether the flat cluster of six is the lower gave the observed wetting in 50 of 59 pairs, and wrongly said 'wets' in 9 and 'does not wet' in 0, while guessing that metals alone are wetted gets 50. No nitride, silica or passivated face was among these. A search of twice the effort from another seed, on 25 random pairs of this sort, ended over 0.1 eV lower for 8 of 129 structures and as much higher for 1 (by at most 1.2 eV, or 11% of that one's binding against free atoms). It found 6 forms that the first hadn't, and missed 3. With a denser mesh (and a metal one layer thicker) or a wider sheet, the binding per atom of 12 clusters of four against free atoms moved by at most 0.09 eV (2%). Heaped less flat moved by at most 0.11 eV (10% of its mean size), but for one case whose new search missed the lowest heap, by 2.0 eV.", "doubts": ["Some of these results are doubtful; see the notes after them."], "energies_eV": {"heaped less flat, for the whole cluster (positive if flat is lower)": {"PBEsol": 0.16, "r²SCAN+rVV10": 0.25, "RPBE": 0.04}, "binding per atom, against lone adatoms": {"PBEsol": 0.73, "r²SCAN+rVV10": 0.78, "RPBE": 0.78}, "binding of the last atom, against a lone adatom": {"PBEsol": 0.75, "r²SCAN+rVV10": 0.92, "RPBE": 0.79}, "energy per atom over the bulk metal": {"PBEsol": 1.55, "r²SCAN+rVV10": 1.55, "RPBE": 1.4}, "binding per atom, against free atoms": {"PBEsol": 7.24, "r²SCAN+rVV10": 6.41, "RPBE": 5.65}, "binding against two clusters, of 3 and 2 atoms": {"PBEsol": 1.76, "r²SCAN+rVV10": 1.79, "RPBE": 1.61}}, "agreement_on_the_sign": {"heaped less flat, for the whole cluster (positive if flat is lower)": "too close to tell, as a value is within 0.05 eV of zero", "binding per atom, against lone adatoms": "all 3 methods agree"}, "structures_in_PBEsol": {"surface_cell_ang": [[11.91, 0.0], [-5.95, 8.42]], "flat": {"shape": "planar", "raised_atoms": 0, "distances_between_neighbours_ang": [2.37, 2.39, 2.41, 2.47, 2.49, 3.05], "each_atom's_nearest_in_the_slab_ang": ["Al 2.55, Al 2.63, Ru 2.75", "Ru 2.45, Ru 2.51", "Ru 2.45, Ru 2.52", "Al 2.56, Al 2.58, Ru 2.74, Ru 2.75", "Ru 2.31, Ru 2.37"], "heights_over_the_clean_slab's_highest_atom_but_H_ang": [1.99, 1.95, 1.96, 1.93, 1.82], "largest_move_of_a_slab_atom_but_H_ang": 0.25, "bader_charge_e": -1.39, "atoms'_Hirshfeld_moments_muB": [0.0, 0.0, 0.0, 0.0, 0.0], "moment_of_the_cell_muB": 0.0, "work_function_eV": 4.56, "binding_within_the_cluster_lifted_off_and_frozen_eV": 17.27, "binding_of_that_frozen_cluster_to_the_slab_eV": 18.94, "distance_to_its_periodic_image_ang": 5.2, "atoms_from_its_middle_ang": ["Re 0.20 1.09 0.06", "Re 1.82 -0.77 0.02", "Re -1.22 -0.85 0.03", "Re 0.33 -2.64 0.00", "Re -1.13 3.19 -0.11"], "nearest_slab_atoms_ang": ["Ru 0.37 3.46 -1.84", "Ru -2.67 3.48 -1.89", "Ru 3.39 -0.69 -1.86", "Ru -2.76 -0.76 -1.87", "Ru 0.30 -0.75 -1.98", "Al -1.31 1.30 -1.98", "Al 1.93 -2.79 -2.00", "Al -1.30 -2.85 -1.99", "Al 1.89 1.36 -1.93", "Ru 0.36 -4.75 -1.77", "Al -1.12 5.62 -1.83"]}, "heaped": {"shape": "three-dimensional", "raised_atoms": 1, "distances_between_neighbours_ang": [2.42, 2.42, 2.49, 2.49, 2.52, 2.52, 2.52, 2.52], "each_atom's_nearest_in_the_slab_ang": ["Al 2.57, Al 2.57, Ru 2.60, Ru 2.68", "Ru 2.40, Ru 2.55", "Al 2.57, Al 2.57, Ru 2.60, Ru 2.68", "Ru 2.40, Ru 2.55", "Ru 3.55"], "heights_over_the_clean_slab's_highest_atom_but_H_ang": [1.87, 1.88, 1.87, 1.88, 3.57], "largest_move_of_a_slab_atom_but_H_ang": 0.37, "bader_charge_e": -0.96, "atoms'_Hirshfeld_moments_muB": [0.0, 0.0, 0.0, 0.0, 0.0], "moment_of_the_cell_muB": 0.0, "work_function_eV": 4.38, "binding_within_the_cluster_lifted_off_and_frozen_eV": 19.92, "binding_of_that_frozen_cluster_to_the_slab_eV": 16.12, "distance_to_its_periodic_image_ang": 7.6, "atoms_from_its_middle_ang": ["Re 0.00 -1.82 -0.34", "Re 1.74 0.00 -0.34", "Re 0.00 1.82 -0.34", "Re -1.74 0.00 -0.34", "Re 0.00 0.00 1.36"], "nearest_slab_atoms_ang": ["Ru 3.22 0.00 -2.22", "Ru -3.22 0.00 -2.22", "Ru 0.00 0.00 -2.20", "Al -1.67 2.08 -2.28", "Al 1.67 -2.08 -2.28", "Al 1.67 2.07 -2.28", "Al -1.67 -2.08 -2.28", "Ru 0.00 3.96 -1.96", "Ru 0.00 -3.96 -1.97"]}}, "lone_adatom": {"binding_against_the_free_atom_eV": {"PBEsol": 6.51, "r²SCAN+rVV10": 5.63, "RPBE": 4.87}, "in_PBEsol": {"each_atom's_nearest_in_the_slab_ang": ["Ru 2.27, Ru 2.27"], "heights_over_the_clean_slab's_highest_atom_but_H_ang": [1.58], "largest_move_of_a_slab_atom_but_H_ang": 0.14, "bader_charge_e": -0.57, "atoms'_Hirshfeld_moments_muB": [0.0], "moment_of_the_cell_muB": 0.0, "work_function_eV": 4.44}}, "free_atom's_unpaired_electrons": {"PBEsol": 5.0, "r²SCAN+rVV10": 5.0, "RPBE": 5.0}, "bulk_metal_cohesive_energy_eV": {"PBEsol": 8.79, "r²SCAN+rVV10": 7.96, "RPBE": 7.04}, "clean_slab_in_PBEsol": {"work_function_eV": 4.78}, "other_runs": "Those of the lone adatom, the clean slab and the other references are in this pair's record of two atoms, and each smaller cluster's in its own.", "notes_on_the_results": {"doubts": ["The program questioned the state or energy of the clean slab in r²SCAN+rVV10 (lower_energy_magnetic_state).", "The clean slab is magnetic in r²SCAN+rVV10, which may be an artefact, and the energies there include whatever of that magnetism the metal quenches."]}, "run_times": ["relaxations with a learned potential, and not DFT, 5 runs (69 atoms): 1 to 10 s each on one shared H100.", "search for a cluster's structures on the learned potential PET-MAD-S v1.6.0 (69 atoms): 426 s on 8 vCPUs (AMD EPYC).", "search for a cluster's structures on the learned potential PET-OMat-S v1.0.0 (69 atoms): 495 s on 8 vCPUs (AMD EPYC).", "PBEsol points of a first look at a cluster, in the DFT code, 10 runs (69 atoms): 11 to 18 s each on one H100.", "PBEsol points of a first look at a cluster (first steps chosen on PET-MAD-S v1.6.0, corrected to them), in the DFT code, 7 runs (69 atoms): 19 to 34 s each on one H100.", "PBEsol points of a first look at a cluster (first steps chosen on PET-OMat-S v1.0.0, corrected to them), in the DFT code, 5 runs (69 atoms): 17 to 23 s each on one H100.", "PBEsol points that relax a cluster (first steps chosen on PET-OMat-S v1.0.0, corrected to them), in the DFT code, 2 runs (69 atoms): 21 to 42 s each on one H100.", "PBEsol points that relax a cluster (first steps chosen on PET-MAD-S v1.6.0, corrected to them), in the DFT code, 2 runs (69 atoms): 20 to 28 s each on one H100.", "PBEsol points that relax a cluster, with the search for lower states (first steps chosen on PET-OMat-S v1.0.0, corrected to them), in the DFT code (69 atoms): 33 s on one H100.", "PBEsol points that relax a cluster, with the search for lower states (first steps chosen on PET-MAD-S v1.6.0, corrected to them), in the DFT code (69 atoms): 26 s on one H100.", "r²SCAN+rVV10 points that relax a cluster, with the search for lower states (first steps chosen on PET-OMat-S v1.0.0, corrected to them), in the DFT code (69 atoms): 70 s on one H100.", "RPBE points that relax a cluster, with the search for lower states (first steps chosen on PET-OMat-S v1.0.0, corrected to them), in the DFT code (69 atoms): 27 s on one H100.", "PBEsol single points of a cluster lifted off its slab, with the search for lower states, in the DFT code, 2 runs (5 atoms): 17 to 21 s each on one H100.", "r²SCAN+rVV10 points that relax a cluster, with the search for lower states (first steps chosen on PET-MAD-S v1.6.0, corrected to them), in the DFT code (69 atoms): 53 s on one H100.", "RPBE points that relax a cluster, with the search for lower states (first steps chosen on PET-MAD-S v1.6.0, corrected to them), in the DFT code (69 atoms): 31 s on one H100."]}